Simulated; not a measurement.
{"property": "how strain changes a point defect's energies", "host": "zinc-blende BAs", "formula": "BAs", "defect": "Sn on a site of B", "symbol": "Sn_B", "method": "Plane-wave PAW DFT, in a supercell of 256 sites with one k-point away from Γ, Gaussian smearing of 0.01 eV and no symmetry, at 0 K and without vibrations, dispersion or spin–orbit coupling. Each charge starts from its own lowest site, structure and spin, which a search of many sites, rebonded shapes and random moves had found in r²SCAN and HSE06, without strain. HSE06 relaxed the atoms to 0.005 eV/Å without strain, and to 0.01 at each strain of the series. DD-r²SCAN and r²SCAN each moved the atoms again, without strain. Each method has its own lattice and elastic constants, and its cutoff's middle is 390 eV in HSE06, 450 eV in DD-r²SCAN and 450 eV in r²SCAN. DD-r²SCAN is a dielectric-dependent global hybrid on r²SCAN, whose 10.7% of exact exchange is the inverse of r²SCAN's optical permittivity. G₀W₀ gives only the slope of the host's gap, on r²SCAN's orbitals and lattice and among 6×6×6 k-points. Each relaxed cell was searched for lower electronic states, with an open shell's net spin held. A strained one starts from the unstrained structure and magnetic order, so another form may come lower under strain. Dipoles come from the stress less the perfect supercell's, averaged over the defect's own symmetry. Charged formation energies have Kumagai and Oba's correction, with r²SCAN's static permittivity and its slope in the strain. Their dipoles take the band edge's own slope, in place of the program's estimated offset.", "known_error": "Against measurements, and as a share of their mean size, HSE06 missed the volumes of 12 dopants in Si, Ge, GaAs and diamond by 20% on average, the pressure shifts of 16 levels in Si, Ge, GaAs and InP by 19%, and the traceless dipoles of 6 defects in Si and diamond by 26%, with every clear sign right. Most of those levels' shifts are largely the band's own. No other host was checked, and so no oxide or nitride.", "definitions": "Strain and stress are positive in tension. The conventional cell's a lies along x and its b in the plane of x and y, and tensors are listed as xx, yy, zz, yz, xz and xy. The elastic dipole is minus the formation energy's slope in the strain, with the atoms' chemical potentials fixed. The relaxation volume is that energy's slope in the pressure, where 1 Å³ is 6.24 meV/GPa. It's the crystal's change of volume at a fixed number of sites. An atom's listed neighbours are only its nearest, and may leave out bonds that are over about a tenth longer. A charged defect's values depend on where its electrons go, and have the Fermi level tied to the valence band's top unless they name the conduction band. Where a strain splits either edge, dipoles and slopes take its mean, while the series takes the highest valence state and the lowest conduction one. Under biaxial strain the crystal is a film on the named plane with a free face, and under uniaxial stress a bar along the named direction with free sides, both by linear elasticity.", "notes": [], "host_crystal": {"space_group": "F-43m", "a_b_c_Å": {"HSE06": [4.771, 4.771, 4.771], "DD-r²SCAN": [4.773, 4.773, 4.773], "r²SCAN": [4.785, 4.785, 4.785]}, "volume_per_atom_Å3": {"HSE06": 13.58, "DD-r²SCAN": 13.6, "r²SCAN": 13.69}, "bulk_modulus_GPa": {"HSE06": 146, "DD-r²SCAN": 145, "r²SCAN": 140}, "elastic_constants_in_HSE06_GPa": {"C11": 296, "C12": 71, "C44": 160}, "band_gap_eV": {"HSE06": 1.82, "DD-r²SCAN": 1.87, "r²SCAN": 1.38}, "gap_under_pressure_meV_per_GPa": {"HSE06": -6.7, "DD-r²SCAN": -6.5, "r²SCAN": -7.0, "G₀W₀": -5.5}, "dipole_to_add_per_unit_charge_for_the_conduction_band_in_HSE06_eV": [-1.0, -1.0, -1.0, 0.0, 0.0, 0.0]}, "states": [{"charge": 1, "net_spin_μB": 0, "structure_in_HSE06": {"point_group_within_0.04_Å": "-43m", "in_words": "One Sn has 4 As at 2.43 Å, and lies on a site of B, which in the perfect crystal has 4 neighbours at a mean 2.07 Å. The host's other largest moves are As by 0.36 Å, As by 0.36 Å, As by 0.36 Å and As by 0.36 Å.", "nearest_atoms_Å": ["Sn 0.00 0.00 0.00", "As 1.40 1.40 1.40", "As 1.40 -1.40 -1.40", "As -1.40 1.40 -1.40", "As -1.40 -1.40 1.40"]}, "Bader_charges_and_volumes_in_HSE06": "Sn +0.80 e and 18.8 Å³; the perfect host's As -0.20 e and 18.5 Å³; the perfect host's B +0.20 e and 8.7 Å³", "elastic_dipole_eV": {"HSE06": [22.1, 22.1, 22.1, 0.0, 0.0, 0.0], "DD-r²SCAN": [22.3, 22.3, 22.3, 0.0, 0.0, 0.0], "r²SCAN": [22.0, 22.0, 22.0, 0.0, 0.0, 0.0]}, "relaxation_volume_Å3": {"HSE06": 24.4, "DD-r²SCAN": 24.7, "r²SCAN": 25.1}, "relaxation_volume_with_the_Fermi_level_at_the_conduction_band_Å3": {"HSE06": 23.3, "DD-r²SCAN": 23.7, "r²SCAN": 24.0}, "slopes_of_the_formation_energy": {"meV_per_%_of_biaxial_strain": {"(0 0 1)": {"HSE06": -337, "DD-r²SCAN": -344, "r²SCAN": -339}}, "meV_per_%_of_strain_under_uniaxial_stress": {"[1 1 0]": {"HSE06": -165, "DD-r²SCAN": -169, "r²SCAN": -167}}}}, {"charge": 0, "net_spin_μB": 1, "structure_in_HSE06": {"point_group_within_0.04_Å": "-43m", "in_words": "One Sn has 4 As at 2.45 Å, and lies on a site of B, which in the perfect crystal has 4 neighbours at a mean 2.07 Å. The host's other largest moves are As by 0.39 Å, As by 0.39 Å, As by 0.39 Å and As by 0.39 Å.", "nearest_atoms_Å": ["Sn 0.00 0.00 0.00", "As -1.42 -1.42 1.42", "As 1.42 1.42 1.42", "As -1.42 1.42 -1.42", "As 1.42 -1.42 -1.42"]}, "Bader_charges_and_volumes_in_HSE06": "Sn +0.74 e and 19.2 Å³", "elastic_dipole_eV": {"HSE06": [21.3, 21.3, 21.3, 0.0, 0.0, 0.0], "DD-r²SCAN": [21.5, 21.5, 21.5, 0.0, 0.0, 0.0], "r²SCAN": [21.2, 21.2, 21.2, 0.0, 0.0, 0.0]}, "relaxation_volume_Å3": {"HSE06": 23.5, "DD-r²SCAN": 23.8, "r²SCAN": 24.2}, "slopes_of_the_formation_energy": {"meV_per_%_of_biaxial_strain": {"(0 0 1)": {"HSE06": -325, "DD-r²SCAN": -332, "r²SCAN": -326}}, "meV_per_%_of_strain_under_uniaxial_stress": {"[1 1 0]": {"HSE06": -159, "DD-r²SCAN": -163, "r²SCAN": -161}}}}], "levels": [{"transition": "(+1/0)", "notes": ["In HSE06 and r²SCAN it lies outside the gap."], "above_the_valence_band_eV": {"HSE06": 1.85, "DD-r²SCAN": 1.84, "r²SCAN": 1.46}, "growth_of_its_distance_from_the_valence_band_meV_per_GPa": {"HSE06": -6, "DD-r²SCAN": -6, "r²SCAN": -6}, "growth_of_its_distance_from_the_conduction_band_meV_per_GPa": {"HSE06": -1, "DD-r²SCAN": -1, "r²SCAN": -1}}], "agreement_of_the_methods": "Each of the defect's volumes and slopes has 3 methods. Of the 8 that aren't close to zero, they agree on every sign, and their range is a median 2% of the largest size. They agree on the order of the charges' volumes.", "series_in_HSE06": {"hydrostatic_pressure": {"volume_change_%": [-1.5, 0.0, 1.5], "pressure_GPa": [2.26, 0.0, -2.11], "band_gap_eV": [1.804, 1.819, 1.834], "charge_+1": {"change_in_formation_energy_meV": [337, 0, -327], "the_same_at_the_conduction_band_meV": [322, 0, -312], "mean_distance_from_Sn_to_its_4_nearest_As_Å": [2.42, 2.43, 2.439]}, "charge_0": {"change_in_formation_energy_meV": [324, 0, -315], "mean_distance_from_Sn_to_its_4_nearest_As_Å": [2.442, 2.452, 2.462]}, "(+1/0)_above_the_valence_band_eV": [1.842, 1.855, 1.867], "notes": ["At -1.5%, 0 and +1.5%, (+1/0) lies in the conduction band, so the charge 0 isn't stable in the gap there, though the supercell holds it."]}, "biaxial_strain_on_(0 0 1)": {"strain_%": [-2.0, -1.0, 0.0, 1.0, 2.0], "stress_GPa": [-7.17, -3.45, 0.0, 3.2, 6.18], "volume_change_per_unit_strain": 1.52, "band_gap_eV": [1.547, 1.685, 1.819, 1.603, 1.396], "rise_of_the_valence_top_beyond_its_mean_slope_meV": [111, 53, 0, 99, 195], "what_spin–orbit_coupling_would_add_to_that_rise_meV": [-2, -1, 0, -33, -47], "charge_+1": {"change_in_formation_energy_meV": [796, 393, 0, -235, -467], "the_same_at_the_conduction_band_meV": [524, 259, 0, -451, -891], "mean_distance_from_Sn_to_its_4_nearest_As_Å": [2.411, 2.42, 2.43, 2.439, 2.449]}, "charge_0": {"change_in_formation_energy_meV": [604, 310, 0, -346, -730], "mean_distance_from_Sn_to_its_4_nearest_As_Å": [2.428, 2.44, 2.452, 2.459, 2.464]}, "(+1/0)_above_the_valence_band_eV": [1.663, 1.772, 1.855, 1.744, 1.593], "notes": ["At -2%, -1%, 0, +1% and +2%, (+1/0) lies in the conduction band, so the charge 0 isn't stable in the gap there, though the supercell holds it."]}, "uniaxial_stress_along_[1 1 0]": {"strain_%": [-1.0, 0.0, 1.0], "stress_GPa": [-3.36, 0.0, 3.17], "volume_change_per_unit_strain": 0.75, "band_gap_eV": [1.709, 1.819, 1.705], "rise_of_the_valence_top_beyond_its_mean_slope_meV": [70, 0, 48], "what_spin–orbit_coupling_would_add_to_that_rise_meV": [-26, 0, -14], "charge_+1": {"change_in_formation_energy_meV": [236, 0, -117], "the_same_at_the_conduction_band_meV": [126, 0, -231], "mean_distance_from_Sn_to_its_4_nearest_As_Å": [2.425, 2.43, 2.434]}, "charge_0": {"change_in_formation_energy_meV": [146, 0, -194], "mean_distance_from_Sn_to_its_4_nearest_As_Å": [2.446, 2.452, 2.452]}, "(+1/0)_above_the_valence_band_eV": [1.764, 1.855, 1.777], "notes": ["At -1%, 0 and +1%, (+1/0) lies in the conduction band, so the charge 0 isn't stable in the gap there, though the supercell holds it."]}}, "run_times": ["HSE06 relaxation and search for lower states of the perfect supercell, in the DFT code (256 atoms): 41 s on one H200.", "HSE06 relaxation and search for lower states, in the DFT code, 2 runs (256 atoms): 44 to 55 s each on one H100.", "HSE06 relaxations and searches for lower states under strain of the perfect supercell, in the DFT code, 3 runs (256 atoms): 79 to 138 s each on one H200.", "HSE06 relaxations and searches for lower states under strain, in the DFT code, 2 runs (256 atoms): 304 to 318 s each on one H100.", "DD-r²SCAN relaxation and search for lower states of the perfect supercell, in the DFT code (256 atoms): 54 s on one H200.", "DD-r²SCAN relaxation and search for lower states, in the DFT code, 2 runs (256 atoms): 58 to 71 s each on one H100.", "r²SCAN relaxation and search for lower states of the perfect supercell, in the DFT code (256 atoms): 276 s on 16 vCPUs (AMD EPYC).", "r²SCAN relaxation and search for lower states, in the DFT code, 2 runs (256 atoms): 321 to 453 s each on 16 vCPUs (AMD EPYC, AMD EPYC 9755)."]}